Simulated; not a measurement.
{"title": "Ordered monolayers of R–PO(OH)₂ (R = 1H,1H,2H,2H-perfluorodecyl) on bare monoclinic HfO₂(-111)", "method": "Plane-wave PAW DFT in VASP 6.6.1, at 0 K with no vibrations. rev-vdW-DF2 relaxed the structures, and r²SCAN+rVV10, optB88-vdW and BEEF-vdW are single points on those. The three vdW-DFs use VASP's recommended PAW datasets at 500 eV, and r²SCAN+rVV10 harder ones at 600 eV. The single points have real-space projectors, a dipole correction and on a metal a finer mesh of k-points than the relaxations. Smearing is Gaussian, of 0.15 eV on a metal and otherwise 0.03, and energies are extrapolated to none. At each density, rigid molecules with extended chains were packed from random starts, the learned potential PET-MAD-S with D3 relaxed and varied the best of those, and DFT relaxed the lowest few. The free molecule is the lowest of up to four conformers, with its chain extended. A second search on the potential began from the lowest arrangements of the heads and their protons that it had found with ethyl tails.", "known_errors": "This kind of calculation missed our marks against measured monolayers, each of which was compared at its measured density, or else at the one with the lowest energy per molecule. For 33 layers the change of work function was off by 0.5 to 0.6 eV (69 to 87%, by the functional), mostly too negative, which is about as poor as guessing one value. Only 8 of those were measured from a clean face, and there rev-vdW-DF2 was off by 0.4 eV (56%). The tilts of 22 were off by 23° (109%), mostly too large. The thicknesses of 13 were off by 18%, and the densities of 18 by 19%, both mostly too small. The energies are unchecked. A second, harder search of 55 random layers found a packing over 0.1 eV lower for 3 of them, by up to 0.3 eV (16%). It moved their changes of work function, which depend strongly on the packing, by about 0.14 eV (12%) on average, and by up to 1.6 eV. Finer k-points moved 16 layers' energies by at most 0.02 eV (0.3% on average). The layer is a perfect crystal with at most three molecules in its cell, on a flat face. So small a cell can space the heads unevenly, which overstates a layer's crowding. A real layer has disordered chains, domains and pinholes, and may rebuild the face, as thiolates do on Cu, Ag and Au by binding adatoms. The search started from the stated form of the head, with acidic protons free to move, so another form may be lower. No barrier to forming the layer, or to its falling apart, was calculated. The energies leave out the entropy that a gas loses on binding, and any solvent, so they don't by themselves say which density forms. ", "face": {"name": "bare monoclinic HfO₂(-111)", "made": "The slab was cut from the bulk crystal, with 3 trilayers, of which the lowest is held. Its back is bare and relaxed. It keeps the lattice constants of r²SCAN+rVV10, and was relaxed again in each layer's own cell."}, "molecule": {"formula": "C₁₀H₆F₁₇O₃P", "smiles": "OP(=O)(O)CCC(F)(F)C(F)(F)C(F)(F)C(F)(F)C(F)(F)C(F)(F)C(F)(F)C(F)(F)F", "R": "1H,1H,2H,2H-perfluorodecyl"}, "equation": "R–PO(OH)₂ → RPO₃H* + H*", "notation": "* marks what is on the face, and a negative energy is downhill from the clean face and the gas. The H* is on one of the face's anions. A tilt is from the face's normal, and the thickness runs from the clean face's highest atom to each molecule's highest, both other than H, and is averaged over the cell's molecules. The change of work function is that of the vacuum level over the face, against that under the slab. It leaves out band bending.", "layers": [{"molecules_per_nm²": 3.44, "area_per_molecule_Å²": 29.1, "molecules_in_the_cell": 3, "k_points": "2×3", "energy_of_the_equation_per_molecule_eV": {"rev-vdW-DF2": -3.68, "r²SCAN+rVV10": -4.17, "optB88-vdW": -4.29, "BEEF-vdW": -3.31}, "energy_per_area_in_rev-vdW-DF2_eV_per_nm²": -12.6, "change_of_work_function_eV": {"rev-vdW-DF2": 0.45, "r²SCAN+rVV10": 0.5, "optB88-vdW": 0.46, "BEEF-vdW": 0.56}, "tilt_of_each_tail_degrees": [28, 31, 31], "thickness_Å": 14.2, "gauche_bonds_within_the_cell's_tails": 0, "each_molecule's_bonds_to_the_face_Å": ["O–Hf 2.13, O–Hf 2.25", "O–Hf 2.11, O–Hf 2.20", "O–Hf 2.20, O–Hf 2.31"], "packings_relaxed_with_the_potential": 478, "DFT's_other_packings_above_it_eV_per_molecule": [0.04, 0.15, 0.17]}, {"molecules_per_nm²": 2.29, "area_per_molecule_Å²": 43.7, "molecules_in_the_cell": 1, "k_points": "3×3", "energy_of_the_equation_per_molecule_eV": {"rev-vdW-DF2": -4.26, "r²SCAN+rVV10": -4.83, "optB88-vdW": -4.8, "BEEF-vdW": -3.81}, "energy_per_area_in_rev-vdW-DF2_eV_per_nm²": -9.8, "change_of_work_function_eV": {"rev-vdW-DF2": -0.02, "r²SCAN+rVV10": 0.03, "optB88-vdW": -0.01, "BEEF-vdW": 0.09}, "tilt_of_each_tail_degrees": [56], "thickness_Å": 10.4, "gauche_bonds_within_the_cell's_tails": 0, "each_molecule's_bonds_to_the_face_Å": ["O–Hf 2.11, O–Hf 2.12, O–Hf 2.26"], "packings_relaxed_with_the_potential": 239, "DFT's_other_packings_above_it_eV_per_molecule": [0.09, 0.22], "notes_on_the_results": {"doubts": ["Protons moved as it relaxed. In each cell the molecules have given 2 to the face, where by the equation they give 1. The values are of the relaxed structure."]}}], "between_the_densities": {"molecules_per_nm²_with_the_lowest_energy_per_molecule": {"rev-vdW-DF2": 2.29, "r²SCAN+rVV10": 2.29, "optB88-vdW": 2.29, "BEEF-vdW": 2.29}, "one_density_is_within_0.05_eV_of_the_lowest_in_every_method": true, "energy_of_each_added_molecule_eV": {"from 2.29 to 3.44 per nm²": {"rev-vdW-DF2": -2.5, "r²SCAN+rVV10": -2.9, "optB88-vdW": -3.3, "BEEF-vdW": -2.3}}, "note": "An added molecule's energy is a small difference between two layers, which magnifies their errors several times."}, "structure_of_one_layer": {"molecules_per_nm²": 3.44, "cell_Å": [[6.926, 11.033, 0.0], [-5.605, 3.678, 0.0], [0.0, 0.0, 42.0]], "atoms_Å": ["O 2.32 6.85 1.00 held", "O -0.62 7.77 1.45 held", "O -1.22 4.18 1.55 held", "Hf -1.77 9.66 1.90 held", "O 2.56 4.31 1.95 held", "Hf -1.81 6.23 2.16 held", "Hf 0.65 3.77 2.45 held", "O -3.83 5.67 2.14 held", "Hf -5.03 3.99 2.42 held", "O 0.22 5.78 2.94 held", "O 0.09 9.56 3.15 held", "O 2.91 6.74 3.49 held", "O -1.88 6.58 4.13", "O 1.04 3.85 4.50", "O -5.37 3.96 4.74", "Hf -0.12 5.70 5.05", "O -1.39 4.10 5.21", "Hf 0.38 9.61 5.29", "Hf 2.93 7.15 5.48", "O -1.56 9.02 5.54", "Hf -2.82 7.45 5.76", "O -3.81 5.51 6.06", "O 1.61 5.59 6.28", "O -1.11 6.56 6.63", "O 0.39 10.03 7.35", "O 3.27 7.14 7.66", "O -3.10 7.43 7.90", "Hf -4.15 5.39 8.17", "O -5.39 3.82 8.43", "Hf 1.94 5.68 8.45", "Hf -1.12 6.83 8.67", "O 0.01 5.08 8.66", "Hf -0.55 10.98 8.94", "O -1.58 8.98 9.39", "O -2.40 5.35 9.26", "O 0.46 2.60 9.81", "O -3.95 3.17 1.00 held", "O 5.65 11.45 1.45 held", "O -0.56 11.53 1.55 held", "Hf -2.43 2.31 1.90 held", "O 3.22 11.66 1.95 held", "Hf 4.45 9.91 2.16 held", "Hf 1.31 11.13 2.45 held", "O 2.43 9.34 2.14 held", "Hf 1.24 7.67 2.42 held", "O 0.88 13.13 2.94 held", "O -0.57 2.21 3.15 held", "O -3.36 3.06 3.49 held", "O 4.39 10.26 4.13", "O 1.69 11.20 4.51", "O 0.89 7.62 4.74", "Hf 0.53 13.07 5.06", "O 4.87 7.78 5.23", "Hf -0.28 2.26 5.29", "Hf -3.34 3.50 5.47", "O -2.22 1.68 5.56", "Hf 3.45 11.14 5.76", "O 2.45 9.16 6.04", "O 2.29 12.97 6.27", "O 5.14 10.24 6.64", "O -0.22 2.70 7.32", "O -3.02 3.57 7.62", "O 3.04 11.04 7.86", "Hf 2.12 9.05 8.11", "O 0.86 7.48 8.43", "Hf 2.68 13.03 8.43", "Hf 5.15 10.61 8.68", "O 0.76 12.45 8.75", "Hf -1.30 3.49 8.88", "O -2.21 1.56 9.00", "O 3.87 9.02 9.12", "O 1.14 9.80 9.90", "O -0.46 6.96 10.81", "P 0.60 6.09 11.50", "O 1.80 5.75 10.58", "O -0.01 4.77 12.11", "C 1.30 6.88 12.95", "C 0.29 7.74 13.73", "C 0.79 7.91 15.15", "F 2.12 8.28 15.16", "F 0.71 6.70 15.81", "C 0.00 8.98 15.96", "F 0.45 10.21 15.58", "F -1.32 8.90 15.61", "C 0.11 8.81 17.52", "F 1.41 8.56 17.84", "F -0.65 7.73 17.86", "C -0.37 10.06 18.34", "F 0.53 11.06 18.13", "F -1.59 10.44 17.85", "C -0.51 9.82 19.88", "F -1.33 8.76 20.09", "F 0.73 9.51 20.38", "C -1.10 11.04 20.67", "F -2.40 11.20 20.30", "F -0.42 12.17 20.33", "C -1.05 10.88 22.23", "F -1.53 9.66 22.58", "F 0.25 10.98 22.64", "C -1.88 11.95 23.02", "F -1.55 13.21 22.64", "F -3.20 11.79 22.82", "F -1.62 11.81 24.34", "H -0.82 4.32 11.69", "H 2.15 7.50 12.62", "H 1.69 6.06 13.57", "H -0.70 7.27 13.78", "H 0.18 8.73 13.26", "O -4.19 2.44 10.49", "P -3.14 2.73 11.56", "O -1.88 3.44 11.00", "O -2.71 1.43 12.33", "C -3.95 3.81 12.73", "C -3.21 4.21 14.01", "C -3.92 5.40 14.63", "F -5.29 5.24 14.53", "F -3.61 6.56 13.94", "C -3.57 5.63 16.13", "F -3.91 4.48 16.80", "F -2.21 5.79 16.21", "C -4.27 6.86 16.82", "F -5.56 6.96 16.40", "F -3.61 7.99 16.41", "C -4.27 6.78 18.38", "F -5.11 5.77 18.73", "F -3.01 6.49 18.81", "C -4.75 8.10 19.10", "F -3.90 9.11 18.79", "F -6.00 8.41 18.63", "C -4.83 7.98 20.67", "F -3.56 7.86 21.15", "F -5.52 6.85 21.00", "C -5.50 9.20 21.38", "F -4.87 10.34 20.99", "F -6.81 9.29 21.00", "C -5.48 9.14 22.94", "F -6.09 8.03 23.39", "F -4.21 9.17 23.42", "F -6.14 10.23 23.41", "H -4.45 -1.35 11.09", "H -4.91 3.33 12.98", "H -4.20 4.70 12.12", "H -2.16 4.50 13.82", "H -3.19 3.38 14.73", "O 4.88 7.74 11.08", "P 4.58 9.12 11.69", "O 3.01 9.38 11.88", "O 5.19 10.36 10.97", "C 5.12 9.04 13.42", "C 4.69 10.26 14.25", "C 4.97 10.14 15.74", "F 6.32 10.20 15.99", "F 4.51 8.95 16.25", "C 4.25 11.29 16.53", "F 4.77 12.49 16.10", "F 2.93 11.26 16.18", "C 4.33 11.25 18.09", "F 5.63 11.07 18.47", "F 3.59 10.20 18.53", "C 3.78 12.56 18.78", "F 4.70 13.56 18.64", "F 2.63 12.94 18.16", "C 3.48 12.40 20.32", "F 2.36 11.64 20.46", "F 4.53 11.75 20.90", "C 3.27 13.76 21.07", "F 2.62 14.63 20.24", "F 4.49 14.28 21.38", "C 2.44 13.64 22.39", "F 1.12 13.61 22.08", "F 2.78 12.48 23.04", "C 2.65 14.82 23.40", "F 3.84 14.71 24.03", "F 2.60 16.01 22.75", "F 1.67 14.78 24.33", "H 4.63 11.73 11.75", "H 6.21 8.88 13.42", "H 4.66 8.12 13.83", "H 3.62 10.44 14.11", "H 5.21 11.17 13.91", "H -1.74 8.90 10.36", "H 0.84 2.94 10.64", "H 0.69 9.04 10.33"]}, "run_times": ["rev-vdW-DF2 relaxation of a molecule in VASP, with the learned potential PET-MAD-S choosing the steps, 3 runs (37 atoms): 749 to 2,086 s each on 32 vCPUs (AMD EPYC).", "single points of a molecule in VASP, in rev-vdW-DF2, optB88-vdW, BEEF-vdW (37 atoms): 1,159 s on 32 vCPUs (AMD EPYC).", "single points of a molecule in VASP, in r²SCAN+rVV10 (37 atoms): 684 s on 32 vCPUs (AMD EPYC).", "search over packings with the learned potential PET-MAD-S and D3, 10 runs (111 to 183 atoms): 1,385 to 3,169 s each on 32 vCPUs (AMD EPYC, Intel Xeon).", "rev-vdW-DF2 relaxation in VASP, with the learned potential PET-MAD-S choosing the steps, 10 runs (72 to 183 atoms): 638 to 9,164 s each on 32 vCPUs (AMD EPYC, Intel Xeon).", "single points in VASP, in rev-vdW-DF2, optB88-vdW, BEEF-vdW, 3 runs (72 to 183 atoms): 615 to 2,399 s each on 32 vCPUs (AMD EPYC, Intel Xeon).", "single points in VASP, in r²SCAN+rVV10, 4 runs (36 to 183 atoms): 738 to 2,109 s each on 32 vCPUs (AMD EPYC, Intel Xeon).", "single points in VASP, in rev-vdW-DF2, with spin, 2 runs (73 to 183 atoms): 458 to 2,184 s each on 32 vCPUs (AMD EPYC).", "search over packings with the learned potential PET-MAD-S and D3, 10 runs (49 to 73 atoms): 281 to 892 s each on 16 vCPUs (AMD EPYC, Intel Xeon).", "rev-vdW-DF2 relaxation in VASP, with the learned potential PET-MAD-S choosing the steps, 2 runs (36 atoms): 727 to 1,187 s each on 16 vCPUs (Intel Xeon).", "single points in VASP, in rev-vdW-DF2, optB88-vdW, BEEF-vdW (36 atoms): 1,134 s on 16 vCPUs (AMD EPYC)."]}